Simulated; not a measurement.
{"series": "Ordered monolayers: R = biphenyl-4-yl; R–SH → RS* + ½ H₂", "what_changes": "the face", "about": "These values are gathered from the members' own records, and the series may have further members that aren't given here. A pair of members is compared in the methods that have both. The methods disagree on it if two put it in opposite orders, each by more than any stated margin, and it's otherwise too close to tell if one is within that margin. Signs are counted likewise. A percentage is null where the mean size is within the margin. Agreement between methods doesn't show that they're right.", "quantities": [{"quantity": "the energy of the equation, per molecule, in eV", "methods_and_checks": ["Plane-wave PAW DFT in VASP 6.6.1, at 0 K with no vibrations. rev-vdW-DF2 relaxed the structures, and r²SCAN+rVV10, optB88-vdW and BEEF-vdW are single points on those. Each member's value is that of its density nearest to close packing, of up to three, leaving out any so crowded that a sparser layer is over 0.1 eV lower per molecule and lower even per area, and if possible any with an unbound molecule. Its note gives that density, which also moves its values. These calculations missed our marks against measured monolayers, as their changes of work function are off by 69 to 87%, mostly too negative, and their energies are unchecked. A second, harder search of 55 random layers found a packing over 0.1 eV lower for 3 of them, by up to 0.3 eV (16%). It moved their changes of work function, which depend strongly on the packing, by about 0.14 eV (12%) on average, and by up to 1.6 eV."], "members": [{"member": "bare Ag(111)", "note": "At 4.63 molecules per nm².", "rev-vdW-DF2": -1.33, "r²SCAN+rVV10": -1.56, "optB88-vdW": -1.61, "BEEF-vdW": -0.66}, {"member": "bare Al(111)", "note": "At 4.15 molecules per nm². This slab is thin: in single points with six more planes, three layers bound 0.05 to 0.14 eV (3 to 4%) more weakly, and their changes of work function were up to 0.1 eV (8%) more negative.", "rev-vdW-DF2": -1.77, "r²SCAN+rVV10": -1.75, "optB88-vdW": -2.06, "BEEF-vdW": -1.31}, {"member": "bare Au(111)", "note": "At 4.58 molecules per nm².", "rev-vdW-DF2": -1.05, "r²SCAN+rVV10": -1.18, "optB88-vdW": -1.29, "BEEF-vdW": -0.29}, {"member": "bare Co(0001)", "note": "At 4.76 molecules per nm².", "rev-vdW-DF2": -2.32, "r²SCAN+rVV10": -2.36, "optB88-vdW": -2.51, "BEEF-vdW": -1.63}, {"member": "bare Cu(100)", "note": "At 4.51 molecules per nm².", "rev-vdW-DF2": -2.13, "r²SCAN+rVV10": -2.48, "optB88-vdW": -2.35, "BEEF-vdW": -1.51}, {"member": "bare Cu(111)", "note": "At 4.55 molecules per nm².", "rev-vdW-DF2": -1.65, "r²SCAN+rVV10": -1.92, "optB88-vdW": -1.89, "BEEF-vdW": -1.11}, {"member": "bare Ir(111)", "note": "At 4.49 molecules per nm². ", "rev-vdW-DF2": -2.07, "r²SCAN+rVV10": -2.29, "optB88-vdW": -2.23, "BEEF-vdW": -1.31}, {"member": "bare Mo(110)", "note": "At 4.77 molecules per nm².", "rev-vdW-DF2": -3.19, "r²SCAN+rVV10": -3.4, "optB88-vdW": -3.4, "BEEF-vdW": -2.62}, {"member": "bare Ni(111)", "note": "At 4.81 molecules per nm².", "rev-vdW-DF2": -2.25, "r²SCAN+rVV10": -2.53, "optB88-vdW": -2.45, "BEEF-vdW": -1.52}, {"member": "bare NiAl(110)", "note": "At 4.33 molecules per nm².", "rev-vdW-DF2": -1.84, "r²SCAN+rVV10": -2.0, "optB88-vdW": -2.03, "BEEF-vdW": -1.32}, {"member": "bare Pt(111)", "note": "At 4.28 molecules per nm².", "rev-vdW-DF2": -2.0, "r²SCAN+rVV10": -2.22, "optB88-vdW": -2.18, "BEEF-vdW": -1.23}, {"member": "bare Rh(111)", "note": "At 4.60 molecules per nm².", "rev-vdW-DF2": -2.36, "r²SCAN+rVV10": -2.62, "optB88-vdW": -2.52, "BEEF-vdW": -1.66}, {"member": "bare Ru(0001)", "note": "At 4.54 molecules per nm².", "rev-vdW-DF2": -2.71, "r²SCAN+rVV10": -2.95, "optB88-vdW": -2.83, "BEEF-vdW": -2.06}, {"member": "bare RuAl(110)", "note": "At 3.99 molecules per nm².", "rev-vdW-DF2": -2.73, "r²SCAN+rVV10": -2.9, "optB88-vdW": -2.9, "BEEF-vdW": -2.12}, {"member": "bare Ta(110)", "note": "At 4.35 molecules per nm².", "rev-vdW-DF2": -3.38, "r²SCAN+rVV10": -3.69, "optB88-vdW": -3.55, "BEEF-vdW": -2.94}, {"member": "bare TiN(100)", "note": "At 4.48 molecules per nm².", "rev-vdW-DF2": -1.68, "r²SCAN+rVV10": -1.88, "optB88-vdW": -2.04, "BEEF-vdW": -1.1}, {"member": "bare W(110)", "note": "At 4.72 molecules per nm².", "rev-vdW-DF2": -3.11, "r²SCAN+rVV10": -3.32, "optB88-vdW": -3.28, "BEEF-vdW": -2.55}], "agreement": {"margin": 0.1, "all methods": {"on_each_member's_sign": {"agree": 17, "disagree": 0}, "on_each_pair's_order": {"agree": 116, "disagree": 4, "too_close_to_tell": 16}}, "r²SCAN+rVV10 against rev-vdW-DF2": {"on_each_member's_sign": {"agree": 17, "disagree": 0}, "on_each_pair's_order": {"agree": 121, "disagree": 2, "too_close_to_tell": 13}, "mean_difference": -0.205, "mean_absolute_difference_as_percent_of_the_mean_size": 9.4, "mean_absolute_difference_in_changes_between_members_as_percent_of_their_mean_size": 13.2}, "optB88-vdW against rev-vdW-DF2": {"on_each_member's_sign": {"agree": 17, "disagree": 0}, "on_each_pair's_order": {"agree": 124, "disagree": 0, "too_close_to_tell": 12}, "mean_difference": -0.209, "mean_absolute_difference_as_percent_of_the_mean_size": 9.4, "mean_absolute_difference_in_changes_between_members_as_percent_of_their_mean_size": 8.5}, "BEEF-vdW against rev-vdW-DF2": {"on_each_member's_sign": {"agree": 17, "disagree": 0}, "on_each_pair's_order": {"agree": 122, "disagree": 0, "too_close_to_tell": 14}, "mean_difference": 0.625, "mean_absolute_difference_as_percent_of_the_mean_size": 28.3, "mean_absolute_difference_in_changes_between_members_as_percent_of_their_mean_size": 16.0}}}, {"quantity": "the change of work function, in eV", "methods_and_checks": ["Plane-wave PAW DFT in VASP 6.6.1, at 0 K with no vibrations. rev-vdW-DF2 relaxed the structures, and r²SCAN+rVV10, optB88-vdW and BEEF-vdW are single points on those. Each member's value is that of its density nearest to close packing, of up to three, leaving out any so crowded that a sparser layer is over 0.1 eV lower per molecule and lower even per area, and if possible any with an unbound molecule. Its note gives that density, which also moves its values. These calculations missed our marks against measured monolayers, as their changes of work function are off by 69 to 87%, mostly too negative, and their energies are unchecked. A second, harder search of 55 random layers found a packing over 0.1 eV lower for 3 of them, by up to 0.3 eV (16%). It moved their changes of work function, which depend strongly on the packing, by about 0.14 eV (12%) on average, and by up to 1.6 eV."], "members": [{"member": "bare Ag(111)", "note": "At 4.63 molecules per nm².", "rev-vdW-DF2": -0.71, "r²SCAN+rVV10": -0.61, "optB88-vdW": -0.66, "BEEF-vdW": -0.47}, {"member": "bare Al(111)", "note": "At 4.15 molecules per nm². This slab is thin: in single points with six more planes, three layers bound 0.05 to 0.14 eV (3 to 4%) more weakly, and their changes of work function were up to 0.1 eV (8%) more negative.", "rev-vdW-DF2": -0.7, "r²SCAN+rVV10": -0.8, "optB88-vdW": -0.64, "BEEF-vdW": -0.62}, {"member": "bare Au(111)", "note": "At 4.58 molecules per nm².", "rev-vdW-DF2": -1.43, "r²SCAN+rVV10": -1.32, "optB88-vdW": -1.39, "BEEF-vdW": -1.19}, {"member": "bare Co(0001)", "note": "At 4.76 molecules per nm².", "rev-vdW-DF2": -1.84, "r²SCAN+rVV10": -1.89, "optB88-vdW": -1.77, "BEEF-vdW": -1.64}, {"member": "bare Cu(100)", "note": "At 4.51 molecules per nm².", "rev-vdW-DF2": -1.34, "r²SCAN+rVV10": -1.37, "optB88-vdW": -1.28, "BEEF-vdW": -1.17}, {"member": "bare Cu(111)", "note": "At 4.55 molecules per nm².", "rev-vdW-DF2": -1.41, "r²SCAN+rVV10": -1.46, "optB88-vdW": -1.31, "BEEF-vdW": -1.22}, {"member": "bare Ir(111)", "note": "At 4.49 molecules per nm². ", "rev-vdW-DF2": -2.19, "r²SCAN+rVV10": -2.18, "optB88-vdW": -2.13, "BEEF-vdW": -2.01}, {"member": "bare Mo(110)", "note": "At 4.77 molecules per nm².", "rev-vdW-DF2": -1.65, "r²SCAN+rVV10": -1.71, "optB88-vdW": -1.61, "BEEF-vdW": -1.49}, {"member": "bare Ni(111)", "note": "At 4.81 molecules per nm².", "rev-vdW-DF2": -2.03, "r²SCAN+rVV10": -1.91, "optB88-vdW": -1.97, "BEEF-vdW": -1.83}, {"member": "bare NiAl(110)", "note": "At 4.33 molecules per nm².", "rev-vdW-DF2": -1.43, "r²SCAN+rVV10": -1.58, "optB88-vdW": -1.38, "BEEF-vdW": -1.33}, {"member": "bare Pt(111)", "note": "At 4.28 molecules per nm².", "rev-vdW-DF2": -2.28, "r²SCAN+rVV10": -2.27, "optB88-vdW": -2.22, "BEEF-vdW": -2.1}, {"member": "bare Rh(111)", "note": "At 4.60 molecules per nm².", "rev-vdW-DF2": -2.27, "r²SCAN+rVV10": -2.23, "optB88-vdW": -2.21, "BEEF-vdW": -2.07}, {"member": "bare Ru(0001)", "note": "At 4.54 molecules per nm².", "rev-vdW-DF2": -2.11, "r²SCAN+rVV10": -2.1, "optB88-vdW": -2.04, "BEEF-vdW": -1.9}, {"member": "bare RuAl(110)", "note": "At 3.99 molecules per nm².", "rev-vdW-DF2": -1.24, "r²SCAN+rVV10": -1.28, "optB88-vdW": -1.19, "BEEF-vdW": -1.12}, {"member": "bare Ta(110)", "note": "At 4.35 molecules per nm².", "rev-vdW-DF2": -1.95, "r²SCAN+rVV10": -2.13, "optB88-vdW": -1.91, "BEEF-vdW": -1.87}, {"member": "bare TiN(100)", "note": "At 4.48 molecules per nm².", "rev-vdW-DF2": 0.64, "r²SCAN+rVV10": 0.84, "optB88-vdW": 0.69, "BEEF-vdW": 0.8}, {"member": "bare W(110)", "note": "At 4.72 molecules per nm².", "rev-vdW-DF2": -1.94, "r²SCAN+rVV10": -2.06, "optB88-vdW": -1.89, "BEEF-vdW": -1.84}], "agreement": {"margin": 0.3, "all methods": {"on_each_member's_sign": {"agree": 17, "disagree": 0}, "on_each_pair's_order": {"agree": 92, "disagree": 0, "too_close_to_tell": 44}}, "r²SCAN+rVV10 against rev-vdW-DF2": {"on_each_member's_sign": {"agree": 17, "disagree": 0}, "on_each_pair's_order": {"agree": 92, "disagree": 0, "too_close_to_tell": 44}, "mean_difference": -0.0106, "mean_absolute_difference_as_percent_of_the_mean_size": 5.1, "mean_absolute_difference_in_changes_between_members_as_percent_of_their_mean_size": 15.1}, "optB88-vdW against rev-vdW-DF2": {"on_each_member's_sign": {"agree": 17, "disagree": 0}, "on_each_pair's_order": {"agree": 97, "disagree": 0, "too_close_to_tell": 39}, "mean_difference": 0.0571, "mean_absolute_difference_as_percent_of_the_mean_size": 3.6, "mean_absolute_difference_in_changes_between_members_as_percent_of_their_mean_size": 1.9}, "BEEF-vdW against rev-vdW-DF2": {"on_each_member's_sign": {"agree": 17, "disagree": 0}, "on_each_pair's_order": {"agree": 94, "disagree": 0, "too_close_to_tell": 42}, "mean_difference": 0.165, "mean_absolute_difference_as_percent_of_the_mean_size": 10.3, "mean_absolute_difference_in_changes_between_members_as_percent_of_their_mean_size": 7.6}}}]}